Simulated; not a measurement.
{"property": "nucleation of a metal on a surface: a small cluster, flat against heaped", "metal": "Ir", "atoms": 6, "substrate": "monolayer MoS₂", "series": ["Ir clusters on monolayer MoS₂, by the number of atoms", "Clusters of 6 atoms on monolayer MoS₂, by the metal", "Clusters of 6 Ir atoms, by the substrate"], "slab": "It's one free-standing layer. Its cell has 48 atoms.", "method": "Plane-wave PAW DFT, with a dipole correction, a 2×2 k-mesh and 0.03 eV of Gaussian smearing, from which the energies are extrapolated to none. r²SCAN+rVV10 (cutoff 570 eV) chose the structures. PBEsol (420 eV) and rev-vdW-DF2 (420 eV) relaxed those again wherever they give a value, with no wider search. Each of these has its own lattice constant. HSE06+D3(BJ) (420 eV) gives single points on r²SCAN+rVV10's structures. In the DFT code each final energy had a search for lower electronic states with collinear spins, which doesn't try every magnetic order. There is no spin–orbit, zero-point or thermal term, and no vibrations were calculated. The free atom is in each method's lowest state, which needn't be the real atom's.", "search": "The learned potentials PET-MAD-S v1.6.0 and PET-OMat-S v1.0.0 (with D3) and a third one relaxed 530 random, grown and altered starts, and any that split or came within 4.3 Å of its periodic image was dropped. r²SCAN+rVV10 at 450 eV on a 1×1 k-mesh shifted off Γ began to relax 22 of their low structures, and went on with 3, of which 2 had the full settings. A potential also chose some of the relaxations' steps, but every structure here ends on DFT's own forces (at most 0.06 eV/Å, or 0.08 in the other relaxed methods).", "definitions": "A cluster is heaped if an atom sits on top of others, or stands over 1.2 Å above one and clearly further from the slab, so an upright one counts. Any other is called flat, and can be tilted, puckered or even three-dimensional. Either may be a saddle. One under which a bond of the slab has parted counts apart, as reacted. Reactions, alloying and defects weren't searched for. But for their difference, the energies are of the lower of flat and heaped, and a positive binding is a gain.", "known_errors": "This method missed our own marks against measurements. In r²SCAN+rVV10, dimers' binding on metals had a median error of 47% (0.09 eV; always guessing the measured median gives 34%), too strong in 6 of 14, with the right sign in 10 of 11 changes over 0.1 eV. Lone atoms' binding, nearly all on metals, had a median error of 26% (0.53 eV; always guessing the measured median gives 15%), too strong in 21 of 26, with the right sign in 48 of 62 changes over 0.1 eV. Whether the flat cluster of six is the lower gave the observed wetting in 50 of 59 pairs, and wrongly said 'wets' in 9 and 'does not wet' in 0, while guessing that metals alone are wetted gets 50. No nitride, silica or passivated face was among these. A search of twice the effort from another seed, on 25 random pairs of this sort, ended over 0.1 eV lower for 8 of 129 structures and as much higher for 1 (by at most 1.2 eV, or 11% of that one's binding against free atoms). It found 6 forms that the first hadn't, and missed 3. With a denser mesh (and a metal one layer thicker) or a wider sheet, the binding per atom of 12 clusters of four against free atoms moved by at most 0.09 eV (2%). Heaped less flat moved by at most 0.11 eV (10% of its mean size), but for one case whose new search missed the lowest heap, by 2.0 eV.", "doubts": ["Some of these results are doubtful; see the notes after them."], "energies_eV": {"heaped less flat, for the whole cluster (positive if flat is lower)": {"r²SCAN+rVV10": -0.83, "PBEsol": -0.45, "rev-vdW-DF2": -0.6, "HSE06+D3(BJ)": -0.63}, "binding per atom, against lone adatoms": {"r²SCAN+rVV10": 1.64, "PBEsol": 1.51, "rev-vdW-DF2": 1.64, "HSE06+D3(BJ)": 1.36}, "binding of the last atom, against a lone adatom": {"r²SCAN+rVV10": 2.24, "PBEsol": 1.68, "rev-vdW-DF2": 2.24}, "energy per atom over the bulk metal": {"r²SCAN+rVV10": 2.75, "PBEsol": 2.78, "rev-vdW-DF2": 2.62}, "binding per atom, against free atoms": {"r²SCAN+rVV10": 4.83, "PBEsol": 5.59, "rev-vdW-DF2": 5.09, "HSE06+D3(BJ)": 4.44}, "binding against two clusters, of 4 and 2 atoms": {"r²SCAN+rVV10": 3.37, "PBEsol": 2.58, "rev-vdW-DF2": 3.46, "HSE06+D3(BJ)": 2.21}, "binding against two clusters, of 3 and 3 atoms": {"r²SCAN+rVV10": 3.84, "PBEsol": 3.17, "rev-vdW-DF2": 3.87}}, "agreement_on_the_sign": {"heaped less flat, for the whole cluster (positive if flat is lower)": "all 4 methods agree", "binding per atom, against lone adatoms": "all 4 methods agree"}, "structures_in_r²SCAN+rVV10": {"surface_cell_ang": [[12.69, 0.0], [6.34, 10.99]], "flat": {"shape": "planar", "raised_atoms": 0, "distances_between_neighbours_ang": [2.44, 2.44, 2.44, 2.44, 2.44, 2.44, 2.69, 2.69, 2.69], "each_atom's_nearest_in_the_slab_ang": ["S 2.14", "S 2.19", "S 2.14", "S 2.14", "S 2.19", "S 2.19"], "heights_over_the_clean_slab's_highest_atom_but_H_ang": [1.98, 2.12, 1.98, 1.98, 2.12, 2.12], "largest_move_of_a_slab_atom_but_H_ang": 0.14, "bader_charge_e": 0.27, "atoms'_Hirshfeld_moments_muB": [0.2, 0.2, 0.2, 0.2, 0.2, 0.2], "moment_of_the_cell_muB": 2.0, "highest_filled_and_lowest_empty_level_on_the_mesh_from_the_vacuum_eV": [-4.97, -4.74], "binding_within_the_cluster_lifted_off_and_frozen_eV": 21.51, "binding_of_that_frozen_cluster_to_the_slab_eV": 6.63, "distance_to_its_periodic_image_ang": 7.8, "atoms_from_its_middle_ang": ["Ir 0.00 1.55 -0.07", "Ir -2.43 1.40 0.07", "Ir -1.34 -0.78 -0.07", "Ir 1.34 -0.78 -0.07", "Ir 2.43 1.40 0.07", "Ir 0.00 -2.81 0.07"], "nearest_slab_atoms_ang": ["S 0.00 1.86 -2.19", "S 1.61 -0.93 -2.19", "S -1.61 -0.93 -2.19", "S 3.13 1.81 -1.97", "S 0.00 -3.62 -1.97", "S -3.13 1.81 -1.97"]}, "heaped": {"shape": "three-dimensional", "raised_atoms": 2, "distances_between_neighbours_ang": [2.34, 2.43, 2.44, 2.45, 2.45, 2.46, 2.46, 2.47, 2.48, 3.29], "each_atom's_nearest_in_the_slab_ang": ["S 4.53", "S 4.53", "S 2.20", "S 2.30", "S 2.18", "S 2.27"], "heights_over_the_clean_slab's_highest_atom_but_H_ang": [4.28, 4.27, 2.12, 2.21, 2.09, 2.16], "largest_move_of_a_slab_atom_but_H_ang": 0.14, "bader_charge_e": 0.36, "atoms'_Hirshfeld_moments_muB": [0.9, 0.8, 0.9, 0.8, 0.2, 0.2], "moment_of_the_cell_muB": 4.0, "highest_filled_and_lowest_empty_level_on_the_mesh_from_the_vacuum_eV": [-4.81, -4.26], "binding_within_the_cluster_lifted_off_and_frozen_eV": 23.41, "binding_of_that_frozen_cluster_to_the_slab_eV": 5.56, "distance_to_its_periodic_image_ang": 9.4, "atoms_from_its_middle_ang": ["Ir -0.82 -0.82 1.42", "Ir 0.81 0.85 1.42", "Ir 1.65 -0.04 -0.74", "Ir -0.03 -1.82 -0.65", "Ir -1.64 0.01 -0.77", "Ir 0.03 1.82 -0.69"], "nearest_slab_atoms_ang": ["S -1.70 0.01 -2.95", "S 1.69 -0.05 -2.94", "S -0.02 2.63 -2.80", "S 0.01 -2.67 -2.79"]}}, "states_in_HSE06+D3(BJ)": {"flat": {"moment_of_the_cell_muB": 2.0, "highest_filled_and_lowest_empty_level_on_the_mesh_from_the_vacuum_eV": [-5.13, -4.52]}, "heaped": {"moment_of_the_cell_muB": 6.0, "highest_filled_and_lowest_empty_level_on_the_mesh_from_the_vacuum_eV": [-4.84, -3.88]}, "clean slab": {"band_edges_from_the_vacuum_on_a_3x3_mesh_through_Gamma_eV": [-6.38, -4.23]}, "D3's_part_of_heaped_less_flat_which_can_jump_with_coordination_eV": 0.73}, "lone_adatom": {"binding_against_the_free_atom_eV": {"r²SCAN+rVV10": 3.19, "PBEsol": 4.08, "rev-vdW-DF2": 3.45, "HSE06+D3(BJ)": 3.08}, "in_r²SCAN+rVV10": {"each_atom's_nearest_in_the_slab_ang": ["S 2.21, S 2.23, S 2.23"], "heights_over_the_clean_slab's_highest_atom_but_H_ang": [1.14], "largest_move_of_a_slab_atom_but_H_ang": 0.18, "bader_charge_e": 0.2, "atoms'_Hirshfeld_moments_muB": [0.6], "moment_of_the_cell_muB": 1.0, "highest_filled_and_lowest_empty_level_on_the_mesh_from_the_vacuum_eV": [-5.35, -5.04]}}, "free_atom's_unpaired_electrons": {"r²SCAN+rVV10": 3.0, "PBEsol": 3.0, "rev-vdW-DF2": 3.0, "HSE06+D3(BJ)": 3.0}, "bulk_metal_cohesive_energy_eV": {"r²SCAN+rVV10": 7.58, "PBEsol": 8.38, "rev-vdW-DF2": 7.71}, "clean_slab_in_r²SCAN+rVV10": {"band_edges_from_the_vacuum_on_a_3x3_mesh_through_Gamma_eV": [-6.16, -4.39]}, "other_runs": "Those of the lone adatom, the clean slab and the other references are in this pair's record of two atoms, and each smaller cluster's in its own.", "notes_on_the_results": {"doubts": ["With 2 and 3 Ir a reacted structure lies lower in r²SCAN+rVV10, so the intact ones that the energies use are only metastable.", "The program questioned the state or energy of the heaped cluster of 5 in PBEsol (unconfirmed_state), the heaped cluster of 5 in rev-vdW-DF2 (unconfirmed_state), the flat cluster in HSE06+D3(BJ) (unconfirmed_state) and the heaped cluster in HSE06+D3(BJ) (unconfirmed_state)."]}, "run_times": ["relaxations with a learned potential, and not DFT, 5 runs (54 atoms): 1 to 32 s each on one shared H100.", "search for a cluster's structures on the learned potential PET-MAD-S v1.6.0 (54 atoms): 207 s on 8 vCPUs (AMD EPYC).", "search for a cluster's structures on the learned potential PET-OMat-S v1.0.0 (54 atoms): 298 s on 8 vCPUs (AMD EPYC).", "r²SCAN+rVV10 points of a first look at a cluster, in the DFT code, 9 runs (54 atoms): 94 to 790 s each on 8 vCPUs (AMD EPYC, Intel Xeon).", "r²SCAN+rVV10 points of a first look at a cluster (first steps chosen on PET-MAD-S v1.6.0, corrected to them), in the DFT code, 8 runs (54 atoms): 93 to 439 s each on 8 vCPUs (AMD EPYC, Intel Xeon).", "r²SCAN+rVV10 points of a first look at a cluster (first steps chosen on PET-OMat-S v1.0.0, corrected to them), in the DFT code, 5 runs (54 atoms): 102 to 272 s each on 8 vCPUs (AMD EPYC, Intel Xeon).", "r²SCAN+rVV10 points that relax a cluster (first steps chosen on PET-MAD-S v1.6.0, corrected to them), in the DFT code (54 atoms): 193 s on 8 vCPUs (AMD EPYC).", "r²SCAN+rVV10 points that relax a cluster (first steps chosen on PET-OMat-S v1.0.0, corrected to them), in the DFT code (54 atoms): 157 s on 8 vCPUs (Intel Xeon).", "r²SCAN+rVV10 points that relax a cluster, in the DFT code (54 atoms): 61 s on 8 vCPUs (AMD EPYC).", "r²SCAN+rVV10 points that relax a cluster, with the search for lower states (first steps chosen on PET-MAD-S v1.6.0, corrected to them), in the DFT code (54 atoms): 832 s on 16 vCPUs (Intel Xeon).", "r²SCAN+rVV10 points that relax a cluster, with the search for lower states, in the DFT code (54 atoms): 972 s on 16 vCPUs (AMD EPYC).", "PBEsol points that relax a cluster, with the search for lower states (first steps chosen on PET-MAD-S v1.6.0, corrected to them), in the DFT code (54 atoms): 393 s on 16 vCPUs (Intel Xeon).", "rev-vdW-DF2 points that relax a cluster, with the search for lower states (first steps chosen on PET-MAD-S v1.6.0, corrected to them), in the DFT code (54 atoms): 220 s on 16 vCPUs (AMD EPYC).", "HSE06+D3(BJ) single point of a cluster on its slab, with the search for lower states, in the DFT code, 2 runs (54 atoms): 129 to 141 s each on one H200.", "r²SCAN+rVV10 single points of a cluster lifted off its slab, with the search for lower states, in the DFT code, 2 runs (6 atoms): 1,030 to 1,192 s each on 8 vCPUs (AMD EPYC, Intel Xeon).", "PBEsol points that relax a cluster, with the search for lower states, in the DFT code (54 atoms): 203 s on 16 vCPUs (AMD EPYC).", "rev-vdW-DF2 points that relax a cluster, with the search for lower states, in the DFT code (54 atoms): 692 s on 16 vCPUs (Intel Xeon)."]}